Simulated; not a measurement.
{"series": "S at the grain boundaries of Rh (fcc)", "what_changes": "the boundary", "about": "These values are gathered from the members' own records, and the series may have further members that aren't given here. A pair of members is compared in the methods that have both. The methods disagree on it if two put it in opposite orders, each by more than any stated margin, and it's otherwise too close to tell if one is within that margin. Signs are counted likewise. A percentage is null where the mean size is within the margin. Agreement between methods doesn't show that they're right.", "quantities": [{"quantity": "segregation energy, in eV: the guest's lowest form at the boundary less its lowest in the bulk, so negative where it's bound", "methods_and_checks": ["r²SCAN relaxations, from a learned potential's search, with the other methods as single points on those structures, scaled to their own lattices. They're at 0 K, with one guest in a small periodic cell. In our tests on 14 cases in metals, twice the area moved the lowest segregation energy by 0.04 eV on average (6% of the mean size, and at most 0.20 eV), and the change in the work of separation by 0.05 eV on average (5% of the mean size, and at most 0.39 eV). Harder searches on other potentials found a form over 0.05 eV lower, in the bulk or at the boundary, in none of 40 random cases, and on the faces in 1 of 40. This sort missed its lab check, of segregation energies in metals. Differences between guests' enthalpies in one metal were off by 0.43 eV, or 139% of their measured size. The median of three of our higher-energy boundaries stood for a polycrystal. Ours is the lowest site's energy at 0 K, while a measurement is made hot, and averages over many sites."], "members": [{"member": "Σ3 (111)[1-10] symmetric tilt boundary", "r²SCAN": -0.08, "PBEsol": -0.1, "RPBE": -0.08}, {"member": "Σ11 (113)[1-10] symmetric tilt boundary", "r²SCAN": -0.64, "PBEsol": -0.68, "RPBE": -0.64}, {"member": "Σ3 (112)[1-10] symmetric tilt boundary", "r²SCAN": -1.24, "PBEsol": -1.33, "RPBE": -1.16}, {"member": "Σ9 (221)[1-10] symmetric tilt boundary", "r²SCAN": -1.64, "PBEsol": -1.69, "RPBE": -1.48}, {"member": "Σ5 (001) twist boundary", "r²SCAN": -1.37, "PBEsol": -1.34, "RPBE": -1.22}, {"member": "Σ9 (114)[1-10] symmetric tilt boundary", "r²SCAN": -1.01, "PBEsol": -0.95, "RPBE": -0.87}, {"member": "Σ7 (321)[-111] symmetric tilt boundary", "r²SCAN": -1.55, "PBEsol": -1.66, "RPBE": -1.42}, {"member": "Σ5 (210)[001] symmetric tilt boundary", "r²SCAN": -1.81, "PBEsol": -1.75, "RPBE": -1.66}, {"member": "Σ5 (310)[001] symmetric tilt boundary", "r²SCAN": -1.84, "PBEsol": -1.9, "RPBE": -1.65}], "agreement": {"margin": 0.05, "all methods": {"on_each_member's_sign": {"agree": 9, "disagree": 0}, "on_each_pair's_order": {"agree": 33, "disagree": 0, "too_close_to_tell": 3}}, "PBEsol against r²SCAN": {"on_each_member's_sign": {"agree": 9, "disagree": 0}, "on_each_pair's_order": {"agree": 33, "disagree": 0, "too_close_to_tell": 3}, "mean_difference": -0.0244, "mean_absolute_difference_as_percent_of_the_mean_size": 4.7, "mean_absolute_difference_in_changes_between_members_as_percent_of_their_mean_size": 11.1}, "RPBE against r²SCAN": {"on_each_member's_sign": {"agree": 9, "disagree": 0}, "on_each_pair's_order": {"agree": 35, "disagree": 0, "too_close_to_tell": 1}, "mean_difference": 0.111, "mean_absolute_difference_as_percent_of_the_mean_size": 8.9, "mean_absolute_difference_in_changes_between_members_as_percent_of_their_mean_size": 11.6}}}, {"quantity": "change in the ideal work of separation, in eV for each guest, when the boundary is parted into two free faces, with the guest in its lowest form on or just under either face", "methods_and_checks": ["r²SCAN relaxations, from a learned potential's search, with the other methods as single points on those structures, scaled to their own lattices. They're at 0 K, with one guest in a small periodic cell. In our tests on 14 cases in metals, twice the area moved the lowest segregation energy by 0.04 eV on average (6% of the mean size, and at most 0.20 eV), and the change in the work of separation by 0.05 eV on average (5% of the mean size, and at most 0.39 eV). Harder searches on other potentials found a form over 0.05 eV lower, in the bulk or at the boundary, in none of 40 random cases, and on the faces in 1 of 40. This sort passed its lab check, of the sign of a guest's effect on cohesion in metals. Most of those measurements are loose, and the size of the change is unchecked."], "members": [{"member": "Σ3 (111)[1-10] symmetric tilt boundary", "note": "In r²SCAN, on the faces, the cell without the guest is magnetic, which may be an artefact.", "r²SCAN": -3.43, "PBEsol": -3.36, "RPBE": -3.25}, {"member": "Σ11 (113)[1-10] symmetric tilt boundary", "r²SCAN": -3.08, "PBEsol": -3.07, "RPBE": -2.79}, {"member": "Σ3 (112)[1-10] symmetric tilt boundary", "r²SCAN": -2.48, "PBEsol": -2.41, "RPBE": -2.26}, {"member": "Σ9 (221)[1-10] symmetric tilt boundary", "note": "In r²SCAN, on the faces, the cell without the guest is magnetic, which may be an artefact.", "r²SCAN": -1.88, "PBEsol": -1.8, "RPBE": -1.88}, {"member": "Σ5 (001) twist boundary", "r²SCAN": -2.73, "PBEsol": -2.72, "RPBE": -2.57}, {"member": "Σ9 (114)[1-10] symmetric tilt boundary", "note": "In r²SCAN, on the faces, the cell without the guest is magnetic, which may be an artefact. So its faces are metastable, and the value of a guest that disturbs them is unsure by up to about 0.5 eV.", "r²SCAN": -3.06, "PBEsol": -3.1, "RPBE": -2.9}, {"member": "Σ7 (321)[-111] symmetric tilt boundary", "note": "A form on the faces that relaxed about 0.2 eV lower isn't counted, since in it the guest and another defect lie apart. In r²SCAN, on the faces, the cell without the guest is magnetic, which may be an artefact.", "r²SCAN": -1.97, "PBEsol": -1.91, "RPBE": -1.94}, {"member": "Σ5 (210)[001] symmetric tilt boundary", "note": "In r²SCAN, on the faces, the cell without the guest is magnetic, which may be an artefact.", "r²SCAN": -1.98, "PBEsol": -1.99, "RPBE": -1.89}, {"member": "Σ5 (310)[001] symmetric tilt boundary", "r²SCAN": -2.19, "PBEsol": -2.1, "RPBE": -2.08}], "agreement": {"margin": 0.05, "all methods": {"on_each_member's_sign": {"agree": 9, "disagree": 0}, "on_each_pair's_order": {"agree": 33, "disagree": 0, "too_close_to_tell": 3}}, "PBEsol against r²SCAN": {"on_each_member's_sign": {"agree": 9, "disagree": 0}, "on_each_pair's_order": {"agree": 34, "disagree": 0, "too_close_to_tell": 2}, "mean_difference": 0.0378, "mean_absolute_difference_as_percent_of_the_mean_size": 1.9, "mean_absolute_difference_in_changes_between_members_as_percent_of_their_mean_size": 7.9}, "RPBE against r²SCAN": {"on_each_member's_sign": {"agree": 9, "disagree": 0}, "on_each_pair's_order": {"agree": 33, "disagree": 0, "too_close_to_tell": 3}, "mean_difference": 0.138, "mean_absolute_difference_as_percent_of_the_mean_size": 5.4, "mean_absolute_difference_in_changes_between_members_as_percent_of_their_mean_size": 16.0}}}]}